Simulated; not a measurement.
{"formula": "Ba3Al10GeO20", "space_group": "C2/m", "property": "surface energy and band edges", "of": {"face": "(1 0 0)", "terminations": ["2 O, with O at 0.10 Å beneath it as cut", "2 O, with O at 0.30 Å beneath it as cut"]}, "method": {"name": "r²SCAN on a slab", "program": "dft"}, "notes": ["The cut breaks 12.5 Ba–O (2.59 to 3.21 Å) and 7.1 Al–O (1.77 to 1.91 Å) bonds per nm², for the two new faces together.", "The slab's two sides differ, so its energy and stress are their means, and any pair of numbers is in the order of the terminations.", "The slab is bare and stoichiometric. A learned potential (PET-OMat) chose its cut.", "The remaining notes are on the crystal's structure and ground state.", "The gap in r²SCAN is typically 20 to 30% too narrow, by our tests."], "caution": "Some of these results are doubtful; see the notes after them.", "values": {"mean_surface_energy_J_per_m2": null, "ionisation_energy_eV": null, "electron_affinity_eV": null}, "structure": {"cell": {"a": 15.6, "b": 11.344, "c": 4.956, "beta": 107.66}, "sites": [["Ba", "2a", 0, 0, 0], ["Ba", "4i", 0.2785, 0, 0.2527], ["Al", "4h", 0, 0.366, 0.5], ["Al", "8j", 0.1359, 0.2888, 0.1656], ["Al", "8j", 0.1466, 0.14, 0.6609], ["Ge", "2b", 0, 0.5, 0], ["O", "4i", 0.1056, 0, 0.5364], ["O", "4i", 0.4376, 0, 0.6157], ["O", "8j", 0.0693, 0.3809, 0.8922], ["O", "8j", 0.0855, 0.2569, 0.4387], ["O", "8j", 0.138, 0.1526, 0.0039], ["O", "8j", 0.2392, 0.3572, 0.3091]], "relaxed_in": "r²SCAN", "starting_structure": "a guess, made by putting other elements into another crystal's structure, and relaxing or resizing it with learned potentials", "slab": {"atoms": 102, "thickness_A": 22.3, "surface_cell": {"a": 4.96, "b": 11.34, "gamma": 90.0}}}, "ground_state": {"method": "r²SCAN", "program": "dft", "energy_above_hull_meV_per_atom": 0, "magnetic_order": "none"}, "notes_on_the_results": {"notes": ["As cut, the slab has an electric field inside, from a polar cut or from charge that passes between its sides, and it wasn't relaxed. Another termination of this face needn't have one. Such a field tilts a slab's levels, and makes its energy depend on its thickness. So its figures are unreliable, and none is given as a value."], "on_the_method": {"known_error": "None applies, since it gives no value."}}, "run_times": {"this_property": ["The learned potential PET-OMat, first guess at the structure, which DFT may not use (34 atoms): 14 s on 4 vCPUs (AMD EPYC).", "The learned potential PET-OMat, screening and relaxations of candidate slabs, 5 runs: from 96 s (at most 128 atoms, 1 face) to 13 min (at most 128 atoms, 13 faces) on 16 vCPUs (AMD EPYC), summing to 26 min.", "r²SCAN single point, 24 runs: from 8 s (34 atoms, 45 k-points) to 6.1 min (170 atoms, 36 k-points, cell with vacuum) on 16 vCPUs (AMD EPYC), summing to 37 min.", "r²SCAN relaxation in a fixed cell, 4 runs (8 k-points, cell with vacuum): from 34 s (68 atoms, 6 steps) to 61 s (68 atoms, 8 steps) on 16 vCPUs (AMD EPYC), summing to 3.5 min.", "r²SCAN single point with band energies, 2 runs (102 atoms, 10 k-points, cell with vacuum): 75 s (bands at 18 k-points) and 97 s (bands at 22 k-points) on 16 vCPUs (AMD EPYC).", "r²SCAN single point with band energies (34 atoms, 18 k-points, bands at 1 k-point): 13 s on 4 vCPUs (AMD EPYC).", "HSE06 single point with band energies (34 atoms, 18 k-points, bands at 1 k-point): 19 s on 16 vCPUs (AMD EPYC).", "HSE06 single point, 2 runs (68 atoms, cell with vacuum): 43 s (3 k-points) and 84 s (6 k-points) on 16 vCPUs (AMD EPYC).", "Together these used 19 vCPU-hours.", "These runs were for 7 cuts of its faces together."]}}